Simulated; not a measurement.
{"series": "Paramagnetic pairs with a vacancy of O in monoclinic HfO₂, at the charge -3", "what_changes": "its partner (a small v is a vacancy)", "about": "These values are gathered from the members' own records, and the series may have further members that aren't given here. A pair of members is compared in the methods that have both. The methods disagree on it if two put it in opposite orders, each by more than any stated margin, and it's otherwise too close to tell if one is within that margin. Signs are counted likewise. A percentage is null where the mean size is within the margin. Agreement between methods doesn't show that they're right.", "quantities": [{"quantity": "the principal hyperfine coupling of ¹⁷⁷Hf, for the shell and along the axis where it's largest in HSE06, in MHz", "methods_and_checks": ["These are calculated by DFT in VASP, in HSE06, a dielectric-dependent PBE0, r²SCAN and PBEsol, all at HSE06's static structure, with no spin–orbit coupling. Even in the hybrids, a small isotropic part can be off by tens of per cent or more for that reason, as each record's tests on radicals show. Each cell has one k-point. For the same spin density a coupling goes as 1/S. Against measured couplings, HSE06's median error in size was 7% for nuclei other than transition-metal guests' own, which passed our check, and 39% for those, which missed it: d³ and d⁵ ions were too small, and the d⁷ and d⁸ ions of Co, Ni and Cu too large."], "members": [{"member": "Ba_Hf, S = 1/2", "note": "on site 2 of O's 2 kinds (3 Hf at a mean 2.08 Å in the crystal)", "HSE06": 153.0, "DD-PBE0": 152.0, "r²SCAN": 181.0}, {"member": "Nb_Hf, S = 1", "note": "on site 2 of O's 2 kinds (3 Hf at a mean 2.08 Å in the crystal); another state is close; the PAW file's error in its metal's a is large", "HSE06": 71.4, "DD-PBE0": 71.5, "r²SCAN": 75.9, "PBEsol": 67.5}, {"member": "v_Hf, S = 1/2", "note": "on site 2 of O's 2 kinds (3 Hf at a mean 2.08 Å in the crystal)", "HSE06": 287.0, "DD-PBE0": 289.0}, {"member": "v_O, S = 1/2", "note": "on site 1 of O's 2 kinds (4 Hf at a mean 2.20 Å in the crystal) and site 1 of O's 2 kinds (4 Hf at a mean 2.20 Å in the crystal)", "HSE06": 57.5, "DD-PBE0": 58.0, "r²SCAN": 51.3}]}, {"quantity": "the principal hyperfine coupling of ¹⁷O, for the shell and along the axis where it's largest in HSE06, in MHz", "methods_and_checks": ["These are calculated by DFT in VASP, in HSE06, a dielectric-dependent PBE0, r²SCAN and PBEsol, all at HSE06's static structure, with no spin–orbit coupling. Even in the hybrids, a small isotropic part can be off by tens of per cent or more for that reason, as each record's tests on radicals show. Each cell has one k-point. For the same spin density a coupling goes as 1/S. Against measured couplings, HSE06's median error in size was 7% for nuclei other than transition-metal guests' own, which passed our check, and 39% for those, which missed it: d³ and d⁵ ions were too small, and the d⁷ and d⁸ ions of Co, Ni and Cu too large."], "members": [{"member": "Ba_Hf, S = 1/2", "note": "on site 2 of O's 2 kinds (3 Hf at a mean 2.08 Å in the crystal)", "HSE06": -32.9, "DD-PBE0": -33.0, "r²SCAN": -37.0, "PBEsol": -29.6}, {"member": "Nb_Hf, S = 1", "note": "on site 2 of O's 2 kinds (3 Hf at a mean 2.08 Å in the crystal); another state is close; the PAW file's error in its metal's a is large", "HSE06": -10.0, "DD-PBE0": -10.0, "r²SCAN": -10.6, "PBEsol": -9.46}, {"member": "v_Hf, S = 1/2", "note": "on site 2 of O's 2 kinds (3 Hf at a mean 2.08 Å in the crystal)", "HSE06": -15.3, "DD-PBE0": -15.4, "r²SCAN": -19.6, "PBEsol": -13.1}, {"member": "v_O, S = 1/2", "note": "on site 1 of O's 2 kinds (4 Hf at a mean 2.20 Å in the crystal) and site 1 of O's 2 kinds (4 Hf at a mean 2.20 Å in the crystal)", "HSE06": -7.75, "DD-PBE0": -7.64, "r²SCAN": -10.2, "PBEsol": -4.91}], "agreement": {"margin": 1.0, "all methods": {"on_each_member's_sign": {"agree": 4, "disagree": 0}, "on_each_pair's_order": {"agree": 5, "disagree": 0, "too_close_to_tell": 1}}, "DD-PBE0 against HSE06": {"on_each_member's_sign": {"agree": 4, "disagree": 0}, "on_each_pair's_order": {"agree": 6, "disagree": 0}, "mean_difference": -0.0225, "mean_absolute_difference_as_percent_of_the_mean_size": 0.5, "mean_absolute_difference_in_changes_between_members_as_percent_of_their_mean_size": 0.9}, "r²SCAN against HSE06": {"on_each_member's_sign": {"agree": 4, "disagree": 0}, "on_each_pair's_order": {"agree": 5, "disagree": 0, "too_close_to_tell": 1}, "mean_difference": -2.86, "mean_absolute_difference_as_percent_of_the_mean_size": 17.4, "mean_absolute_difference_in_changes_between_members_as_percent_of_their_mean_size": 15.8}, "PBEsol against HSE06": {"on_each_member's_sign": {"agree": 4, "disagree": 0}, "on_each_pair's_order": {"agree": 6, "disagree": 0}, "mean_difference": 2.22, "mean_absolute_difference_as_percent_of_the_mean_size": 13.5, "mean_absolute_difference_in_changes_between_members_as_percent_of_their_mean_size": 11.0}}}]}